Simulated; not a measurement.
{"series": "The 180° wall on (010), with the tetragonal pattern kept and the polar layers in register, moving so that each oxygen stays within its own tetrahedron of cations, with an interstitial O, with a charge of −2, at (0, 0, 0.5) of the non-polar parent's cell, in a supercell of 216 sites", "what_changes": "the crystal", "about": "These values are gathered from the members' own records, and the series may have further members that aren't given here. A pair of members is compared in the methods that have both. The methods disagree on it if two put it in opposite orders, each by more than any stated margin, and it's otherwise too close to tell if one is within that margin. Signs are counted likewise. A percentage is null where the mean size is within the margin. Agreement between methods doesn't show that they're right.", "quantities": [{"quantity": "the defect's binding energy to the wall, in eV", "methods_and_checks": ["Plane-wave PAW DFT at 0 K in the DFT code. The structures are r²SCAN+rVV10's, and the other methods are single points on those, scaled to their own lattices. No measured binding energy was found. In cells of 1.5 to 2.25 times the area, those of 54 cases in wurtzites changed on average by 7% of their mean size (one more took another form), three in PbTiO₃ by 27% and nine in HfO₂ by 23%."], "members": [{"member": "HfO₂", "note": "Deep in A the defect shifted 1 of the rows beside it by over a third of a reversal. Deep in B the defect shifted 1 of the rows beside it by over a third of a reversal. The defect's own distortion blurs where the wall lies, so the wall's places are only numbered, as the bands join them. A wall can slide as it relaxes, and several starts can end as one, so the numbered places needn't be those where it was put, nor evenly spaced. In 2 of the 6 relaxed structures, which are marked below, a host atom lies over 1 Å from its place in the clean cell, so the defect has changed its form there. Any value that rests on them includes that change, which in so narrow a cell can take in a whole layer of oxygen. Such a layer can be half reversed, so the wall's places are then only nominal, a lower form at one place may have been refused as another's, and one step's barrier isn't like for like with other defects'. The extra oxygen is just like the host's, and can hold its own layer partly reversed. So two neighbouring places below can be the same wall with that oxygen moved sideways, and no one barrier is given for a step through the defect.", "r²SCAN+rVV10": 0.073, "r²SCAN": 0.131, "PBEsol": 0.083, "LDA": 0.029, "HSE06": 0.154}, {"member": "Hf₀.₅Zr₀.₅O₂ (ordered, in planes that alternate along c)", "note": "Deep in A the defect shifted 1 of the rows beside it by over a third of a reversal. Deep in B the defect shifted 1 of the rows beside it by over a third of a reversal. The defect's own distortion blurs where the wall lies, so the wall's places are only numbered, as the bands join them. A wall can slide as it relaxes, and several starts can end as one, so the numbered places needn't be those where it was put, nor evenly spaced. In 2 of the 6 relaxed structures, which are marked below, a host atom lies over 1 Å from its place in the clean cell, so the defect has changed its form there. Any value that rests on them includes that change, which in so narrow a cell can take in a whole layer of oxygen. Such a layer can be half reversed, so the wall's places are then only nominal, a lower form at one place may have been refused as another's, and one step's barrier isn't like for like with other defects'. The extra oxygen is just like the host's, and can hold its own layer partly reversed. So two neighbouring places below can be the same wall with that oxygen moved sideways, and no one barrier is given for a step through the defect. At its lowest place the wall is partway through a step. Holding it there costs more for a larger area, so the binding depends on the defects' spacing.", "r²SCAN+rVV10": 0.088, "r²SCAN": 0.141, "PBEsol": 0.072, "LDA": 0.042, "HSE06": 0.165}], "agreement": {"margin": 0.02, "all methods": {"on_each_member's_sign": {"agree": 2, "disagree": 0}, "on_each_pair's_order": {"agree": 0, "disagree": 0, "too_close_to_tell": 1}}, "r²SCAN against r²SCAN+rVV10": {"on_each_member's_sign": {"agree": 2, "disagree": 0}, "on_each_pair's_order": {"agree": 0, "disagree": 0, "too_close_to_tell": 1}, "mean_difference": 0.0555, "mean_absolute_difference_as_percent_of_the_mean_size": 68.9, "mean_absolute_difference_in_changes_between_members_as_percent_of_their_mean_size": null}, "PBEsol against r²SCAN+rVV10": {"on_each_member's_sign": {"agree": 2, "disagree": 0}, "on_each_pair's_order": {"agree": 0, "disagree": 0, "too_close_to_tell": 1}, "mean_difference": -0.003, "mean_absolute_difference_as_percent_of_the_mean_size": 16.1, "mean_absolute_difference_in_changes_between_members_as_percent_of_their_mean_size": null}, "LDA against r²SCAN+rVV10": {"on_each_member's_sign": {"agree": 2, "disagree": 0}, "on_each_pair's_order": {"agree": 0, "disagree": 0, "too_close_to_tell": 1}, "mean_difference": -0.045, "mean_absolute_difference_as_percent_of_the_mean_size": 55.9, "mean_absolute_difference_in_changes_between_members_as_percent_of_their_mean_size": null}, "HSE06 against r²SCAN+rVV10": {"on_each_member's_sign": {"agree": 2, "disagree": 0}, "on_each_pair's_order": {"agree": 0, "disagree": 0, "too_close_to_tell": 1}, "mean_difference": 0.079, "mean_absolute_difference_as_percent_of_the_mean_size": 98.1, "mean_absolute_difference_in_changes_between_members_as_percent_of_their_mean_size": null}}}, {"quantity": "the highest climb to pass the defect, in the harder direction, less the clean wall's barrier, in eV", "methods_and_checks": ["Plane-wave PAW DFT at 0 K in the DFT code. The structures are r²SCAN+rVV10's, and the other methods are single points on those, scaled to their own lattices. These barriers are for a periodic cell, and none has been checked against a measurement. In AlN eight defects' effects on one changed by 100% of their mean size, on average, in a cell of twice the area."], "members": [{"member": "HfO₂", "note": "Deep in A the defect shifted 1 of the rows beside it by over a third of a reversal. Deep in B the defect shifted 1 of the rows beside it by over a third of a reversal. The defect's own distortion blurs where the wall lies, so the wall's places are only numbered, as the bands join them. A wall can slide as it relaxes, and several starts can end as one, so the numbered places needn't be those where it was put, nor evenly spaced. In 2 of the 6 relaxed structures, which are marked below, a host atom lies over 1 Å from its place in the clean cell, so the defect has changed its form there. Any value that rests on them includes that change, which in so narrow a cell can take in a whole layer of oxygen. Such a layer can be half reversed, so the wall's places are then only nominal, a lower form at one place may have been refused as another's, and one step's barrier isn't like for like with other defects'. The extra oxygen is just like the host's, and can hold its own layer partly reversed. So two neighbouring places below can be the same wall with that oxygen moved sideways, and no one barrier is given for a step through the defect. The defect has a changed form in both domains but not at 4 of the wall's places, so the barriers include undoing it. They're too high if it was only missed there, or was refused as a hop. The LDA's value may leave out a well halfway through the step.", "r²SCAN+rVV10": 0.327, "r²SCAN": 0.302, "PBEsol": 0.305, "LDA": 0.339, "HSE06": 0.324}, {"member": "Hf₀.₅Zr₀.₅O₂ (ordered, in planes that alternate along c)", "note": "Deep in A the defect shifted 1 of the rows beside it by over a third of a reversal. Deep in B the defect shifted 1 of the rows beside it by over a third of a reversal. The defect's own distortion blurs where the wall lies, so the wall's places are only numbered, as the bands join them. A wall can slide as it relaxes, and several starts can end as one, so the numbered places needn't be those where it was put, nor evenly spaced. In 2 of the 6 relaxed structures, which are marked below, a host atom lies over 1 Å from its place in the clean cell, so the defect has changed its form there. Any value that rests on them includes that change, which in so narrow a cell can take in a whole layer of oxygen. Such a layer can be half reversed, so the wall's places are then only nominal, a lower form at one place may have been refused as another's, and one step's barrier isn't like for like with other defects'. The extra oxygen is just like the host's, and can hold its own layer partly reversed. So two neighbouring places below can be the same wall with that oxygen moved sideways, and no one barrier is given for a step through the defect. At its lowest place the wall is partway through a step. Holding it there costs more for a larger area, so the binding depends on the defects' spacing. The defect has a changed form in both domains but not at 4 of the wall's places, so the barriers include undoing it. They're too high if it was only missed there, or was refused as a hop. The LDA's value may leave out a well halfway through the step.", "r²SCAN+rVV10": 0.415, "r²SCAN": 0.385, "PBEsol": 0.358, "LDA": 0.429, "HSE06": 0.393}], "agreement": {"margin": 0.02, "all methods": {"on_each_member's_sign": {"agree": 2, "disagree": 0}, "on_each_pair's_order": {"agree": 1, "disagree": 0}}, "r²SCAN against r²SCAN+rVV10": {"on_each_member's_sign": {"agree": 2, "disagree": 0}, "on_each_pair's_order": {"agree": 1, "disagree": 0}, "mean_difference": -0.0275, "mean_absolute_difference_as_percent_of_the_mean_size": 7.4, "mean_absolute_difference_in_changes_between_members_as_percent_of_their_mean_size": 5.7}, "PBEsol against r²SCAN+rVV10": {"on_each_member's_sign": {"agree": 2, "disagree": 0}, "on_each_pair's_order": {"agree": 1, "disagree": 0}, "mean_difference": -0.0395, "mean_absolute_difference_as_percent_of_the_mean_size": 10.6, "mean_absolute_difference_in_changes_between_members_as_percent_of_their_mean_size": 39.8}, "LDA against r²SCAN+rVV10": {"on_each_member's_sign": {"agree": 2, "disagree": 0}, "on_each_pair's_order": {"agree": 1, "disagree": 0}, "mean_difference": 0.013, "mean_absolute_difference_as_percent_of_the_mean_size": 3.5, "mean_absolute_difference_in_changes_between_members_as_percent_of_their_mean_size": 2.3}, "HSE06 against r²SCAN+rVV10": {"on_each_member's_sign": {"agree": 2, "disagree": 0}, "on_each_pair's_order": {"agree": 1, "disagree": 0}, "mean_difference": -0.0125, "mean_absolute_difference_as_percent_of_the_mean_size": 3.4, "mean_absolute_difference_in_changes_between_members_as_percent_of_their_mean_size": 21.6}}}]}